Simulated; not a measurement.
{"material": "amorphous Si₂₀Ge₁₈Sb₆S₅₆", "family": "chalcogenide glasses", "design": {"Ge": 18, "As": 0, "Sb": 6, "Si": 20, "Ga": 0, "chalcogens": {"S": 100}}, "nominal_atomic_percent": {"Si": 20, "Ge": 18, "Sb": 6, "S": 56.0}, "method": "One small cell of this glass, which a learned potential quenched from the melt. r²SCAN-D3 in the DFT code relaxed the atoms without spin, in a cell whose volume the potential had set, and HSE06 was run on the result. A gap lies between a cell's highest filled and lowest empty levels at Γ. The gap without tail states leaves about four orbitals per hundred atoms out of each band. The formation energy is from the elements' crystals, with no correction. The quench is many orders of magnitude faster than any real melt's, and the glass has no hydrogen or pores, so a deposited film may be denser or lighter. This composition may crystallise or unmix when it is really melted. In tests r²SCAN-D3 lowered the potential's resting cells by 20 to 75 meV/atom, so the potential's structures are approximate.", "check_against_measurements": "None of these values has been checked against measurements.", "atoms_in_the_cell": {"Ge": 14, "S": 45, "Sb": 6, "Si": 16}, "shows_crystalline_order": false, "formation_energy_ev_per_atom": -0.408, "r2scan_gap_ev": 1.416, "r2scan_gap_without_tail_states_ev": 2.274, "hse06_gap_ev": 1.838, "hse06_gap_without_tail_states_ev": 2.739, "relaxation": {"converged": true, "steps": 36, "energy_change_ev": -3.6, "largest_force_left_ev_per_angstrom": 0.062}, "structure_from_the_learned_potential": {"cubic_cell_side_angstrom": 13.437, "positions_angstrom": {"Ge": [[7.552, 12.012, 5.621], [10.181, 12.122, 1.567], [6.907, 10.372, 11.92], [10.26, 9.859, 0.53], [3.245, 11.253, 10.885], [3.048, 8.723, 2.052], [7.777, 12.445, 0.917], [3.089, 7.643, 11.554], [10.07, 2.154, 13.105], [12.954, 5.264, 12.862], [4.854, 5.631, 9.383], [13.425, 0.469, 0.363], [1.656, 1.344, 11.627], [5.844, 0.27, 1.762]], "S": [[5.227, 13.39, 3.89], [12.32, 7.708, 2.654], [4.038, 10.615, 6.072], [2.758, 1.889, 1.388], [9.333, 5.659, 3.08], [4.337, 4.68, 13.255], [4.088, 4.531, 3.047], [6.801, 10.342, 0.937], [1.85, 3.628, 11.266], [7.552, 12.761, 12.045], [6.42, 13.246, 7.159], [10.248, 4.81, 7.629], [2.87, 9.071, 9.539], [12.519, 4.399, 3.02], [11.833, 4.141, 10.669], [8.423, 8.944, 3.778], [7.485, 5.979, 5.597], [5.073, 7.637, 1.673], [6.117, 10.476, 8.923], [9.811, 2.302, 1.98], [10.796, 5.82, 0.118], [10.823, 7.607, 5.674], [1.455, 13.011, 5.192], [7.024, 5.008, 8.954], [3.228, 9.691, 13.006], [11.858, 11.168, 4.494], [0.274, 1.176, 9.79], [6.367, 2.426, 1.416], [0.274, 10.612, 1.335], [8.569, 8.018, 8.245], [0.652, 10.624, 7.237], [11.014, 13.267, 13.07], [12.999, 0.943, 2.657], [13.303, 8.373, 12.44], [5.112, 7.42, 7.538], [0.949, 11.506, 11.304], [9.053, 13.416, 4.618], [9.166, 10.932, 6.791], [5.505, 7.576, 10.965], [1.943, 6.792, 1.341], [11.78, 13.339, 6.916], [12.481, 2.776, 13.395], [3.233, 12.809, 8.308], [11.921, 7.266, 8.94], [0.366, 4.3, 8.079]], "Sb": [[3.478, 13.051, 0.726], [5.764, 11.002, 3.855], [4.2, 0.478, 11.57], [9.8, 12.478, 10.874], [8.278, 8.262, 1.422], [9.592, 9.691, 11.42]], "Si": [[2.315, 11.782, 6.668], [11.993, 5.147, 8.788], [13.152, 12.033, 5.947], [10.301, 6.933, 7.616], [11.248, 5.918, 2.159], [10.433, 12.214, 5.699], [3.859, 5.946, 1.466], [4.942, 8.729, 9.276], [4.986, 11.793, 7.622], [0.253, 3.275, 9.935], [7.133, 6.599, 7.598], [9.037, 7.103, 4.644], [12.393, 8.933, 0.887], [4.418, 3.23, 1.382], [1.105, 10.111, 12.86], [11.889, 2.6, 2.048]]}}, "structure_relaxed_by_dft": {"cubic_cell_side_angstrom": 13.437, "positions_angstrom": {"Ge": [[7.4, 11.936, 5.803], [10.144, 12.14, 1.895], [7.522, 10.329, 11.295], [10.425, 10.15, 0.312], [3.579, 11.653, 10.93], [3.311, 8.482, 1.984], [7.667, 11.517, 2.039], [3.072, 7.384, 11.487], [8.784, 2.409, 0.726], [12.778, 4.904, 12.876], [4.762, 5.328, 8.964], [12.885, 0.55, 12.854], [1.565, 1.509, 11.656], [5.838, 13.144, 1.901]], "S": [[4.731, 12.456, 3.744], [12.641, 7.741, 2.518], [3.376, 10.501, 6.26], [3.169, 1.936, 1.991], [10.026, 5.481, 3.526], [5.222, 4.363, 0.299], [4.706, 4.47, 3.513], [6.912, 10.183, 0.324], [1.752, 3.856, 11.349], [7.178, 12.587, 10.853], [5.92, 13.134, 7.007], [10.508, 5.011, 7.213], [2.636, 8.596, 9.413], [13.004, 4.373, 2.165], [11.812, 4.185, 10.304], [9.006, 8.893, 3.123], [7.492, 6.371, 5.211], [5.484, 7.542, 1.998], [5.865, 10.207, 8.695], [10.114, 2.358, 2.653], [10.696, 5.992, 0.141], [10.643, 8.225, 5.764], [1.226, 13.29, 5.753], [6.835, 4.622, 8.208], [3.374, 9.367, 12.975], [11.664, 11.614, 4.861], [0.493, 1.388, 9.558], [6.693, 1.818, 2.34], [0.527, 10.594, 1.285], [8.425, 7.727, 8.426], [0.121, 10.966, 7.79], [9.214, 0.106, 0.198], [13.191, 0.855, 1.769], [0.024, 8.373, 12.39], [4.99, 7.175, 7.292], [1.26, 11.622, 11.451], [8.671, 0.152, 4.918], [9.014, 11.194, 7.191], [5.445, 7.259, 10.635], [2.476, 6.356, 1.453], [11.407, 0.349, 7.269], [11.623, 2.712, 12.952], [3.146, 12.722, 8.629], [11.876, 7.48, 8.879], [0.605, 4.68, 8.026]], "Sb": [[3.527, 13.339, 0.655], [6.132, 10.445, 4.019], [4.156, 0.885, 11.53], [9.499, 13.285, 11.165], [8.543, 8.298, 0.729], [10.339, 10.566, 11.147]], "Si": [[1.912, 11.803, 7.099], [12.108, 5.38, 8.572], [12.824, 12.454, 6.412], [10.277, 7.111, 7.52], [11.509, 5.983, 2.069], [10.143, 12.572, 6.04], [4.459, 5.735, 1.792], [4.674, 8.461, 9.054], [4.666, 11.574, 7.59], [0.387, 3.465, 9.792], [7.117, 6.492, 7.295], [9.31, 7.258, 4.422], [12.507, 9.058, 0.789], [4.961, 3.045, 1.966], [1.331, 10.034, 12.829], [11.937, 2.519, 1.641]]}}, "run_times": ["a learned potential's quench at 0.5 K/ps in LAMMPS, 4 melts to a run, 4 runs (400 atoms): 6,629 to 8,126 s each on 4 vCPUs (AMD EPYC).", "a learned potential's quench of 6 small cells in LAMMPS (78 atoms): 261 s on 4 vCPUs (AMD EPYC).", "r²SCAN-D3 relaxation, 6 runs (78 to 81 atoms): 116 to 232 s each on 16 vCPUs (Intel Xeon).", "r²SCAN-D3 single point, 6 runs (78 to 81 atoms): 8 to 15 s each on 16 vCPUs (Intel Xeon).", "HSE06 single point, 6 runs (78 to 81 atoms): 22 to 62 s each on 16 vCPUs (Intel Xeon)."]}